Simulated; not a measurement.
{"formula": "Sr2AgBr5", "space_group": "C2/c", "property": "Bader charges", "method": {"name": "r²SCAN+rVV10, with Bader's analysis of the density", "program": "our DFT code", "known_error": "In our tests on over 100 crystals, our DFT code's and VASP's mean charges of an element differed by 0.01 e in the median, and by about 0.3 e at most, in perchlorates, where our DFT code's match a calculation with all the electrons."}, "notes": ["Sites are numbered by element in the order of the structure's list, and are given only where an element's atoms differ by 0.05 e or more.", "A Bader charge is not an oxidation state: in a salt it's usually smaller, and in an alloy it also counts how the atoms share the space.", "Our own script averages the atoms' charges, and gives any maximum of the density on a bond between two like atoms of a non-metal or metalloid to those atoms.", "The remaining notes are on the crystal's structure and ground state.", "r²SCAN+rVV10 puts Cu's and Ag's filled d levels too high, so such a compound's gap is typically 1 to 2 eV too narrow, and can close."], "values": {"mean_charges_e": {"Ag": 0.5, "Sr": 1.61, "Br": -0.74}, "charges_of_unlike_sites_e": {"Br1": -0.8, "Br2": -0.75, "Br3": -0.71}, "mean_basin_volumes_Å3": {"Ag": 19.6, "Sr": 19.3, "Br": 35.2}}, "structure": {"cell": {"a": 16.637, "b": 7.109, "c": 7.974, "beta": 96.53}, "sites": [["Ag", "4c", 0.25, 0.25, 0], ["Sr", "8f", 0.1042, 0.2235, 0.5752], ["Br", "4e", 0, 0.0731, 0.25], ["Br", "8f", 0.0874, 0.379, 0.9265], ["Br", "8f", 0.2195, 0.0831, 0.3161]], "relaxed_in": "r²SCAN+rVV10", "starting_structure": "a guess, made by putting other elements into another crystal's structure, and relaxing or resizing it with learned potentials"}, "ground_state": {"method": "r²SCAN+rVV10", "program": "our DFT code", "energy_above_hull_meV_per_atom": 0, "magnetic_order": "none"}, "run_times": {"this_property": ["Our DFT code, r²SCAN+rVV10 single point with Bader charges (16 atoms, 100 k-points): 10 s on 16 vCPUs (AMD EPYC)."]}}